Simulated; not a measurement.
{"formula": "ScSiTe3", "space_group": "P-31m", "property": "Raman spectrum", "method": {"name": "harmonic modes at Γ, from force constants by displacements in r²SCAN+rVV10, and Born charges and Raman tensors by perturbation theory in r²SCAN, with Placzek's formula for a powder's areas at 532 nm and 300 K, off resonance", "program": "The DFT code, with our own scripts for the modes, their symmetries and their areas", "known_error": "In our tests on 40 insulators, half of 110 measured Raman lines were met within 1.4%, and nine in ten within 7%; the line of largest area was the one that is measured strongest in 8 of 10 crystals (whose spectra we took from memory), and no efficiency was set against a measured one."}, "notes": ["Strongest means of largest area. Widths aren't calculated, and a narrow line may stand taller.", "Only a few kinds of bond are examined in naming a mode's motion, so it may also stretch others.", "The values leave out spin–orbit coupling.", "The remaining notes are on the crystal's structure and ground state.", "Without spin–orbit coupling, a narrow gap in r²SCAN+rVV10 of a compound of Sb, Te, Hg or Tl can be too wide as well as too narrow.", "With spin–orbit coupling a gap in r²SCAN+rVV10 is usually too narrow, so it needn't be nearer the real one than the gap without."], "caution": "Some of these results are doubtful; see the notes after them.", "values": {"lines_allowed_by_symmetry": 8, "strongest_line_cm-1": 148, "strongest_line_percent_of_area": 37, "strongest_line_efficiency_1e-9_per_cm_per_sr": 6600, "total_efficiency_1e-9_per_cm_per_sr": 18000, "lines": [{"frequency_cm-1": 81, "symmetry": "Eg", "area_percent_of_strongest": 17, "kinetic_energy_and_motion": "Te 94%; bends Si₂Te₆ groups"}, {"frequency_cm-1": 82, "symmetry": "Eg", "area_percent_of_strongest": 2, "kinetic_energy_and_motion": "Te 92%; turns Si₂Te₆ groups"}, {"frequency_cm-1": 108, "symmetry": "Eg", "area_percent_of_strongest": 58, "kinetic_energy_and_motion": "Te 94%; bends Si₂Te₆ groups"}, {"frequency_cm-1": 114, "symmetry": "A1g", "area_percent_of_strongest": 76, "kinetic_energy_and_motion": "Te 100%; bends Si₂Te₆ groups"}, {"frequency_cm-1": 148, "symmetry": "A1g", "area_percent_of_strongest": 100, "kinetic_energy_and_motion": "Te 99%; stretches Si–Te symmetrically"}, {"frequency_cm-1": 205, "symmetry": "Eg", "area_percent_of_strongest": 12, "kinetic_energy_and_motion": "Sc 89%; stretches Sc–Te"}, {"frequency_cm-1": 356, "symmetry": "Eg", "area_percent_of_strongest": 1, "kinetic_energy_and_motion": "Si 88%; stretches Si–Te antisymmetrically"}, {"frequency_cm-1": 518, "symmetry": "A1g", "area_percent_of_strongest": 2, "kinetic_energy_and_motion": "Si 99%; stretches Si–Si"}], "optical_modes_by_where_symmetry_allows_them": {"Raman": "3A1g + 5Eg", "infrared": "3A2u + 4Eu", "neither Raman nor infrared": "A1u + 2A2g"}, "mean_electronic_permittivity": 9.35}, "structure": {"cell": {"a": 7.023, "c": 7.161}, "sites": [["Sc", "2c", "1/3", "2/3", 0], ["Si", "2e", 0, 0, 0.1596], ["Te", "6k", 0.3433, 0, 0.2591]], "relaxed_in": "r²SCAN+rVV10", "starting_structure": "a guess, made by putting other elements into another crystal's structure, and relaxing or resizing it with learned potentials"}, "ground_state": {"method": "r²SCAN+rVV10", "program": "dft", "energy_above_hull_meV_per_atom": 0, "magnetic_order": "none"}, "notes_on_the_results": {"notes": ["The line at 114 cm⁻¹ is 76% as strong as the strongest, so the calculation's error could make them change places.", "In the vibration at 148 cm⁻¹, with the largest move of an atom taken as 0.1 Å, the first-order changes of length include +0.06 Å for Si–Si (2.29 Å long), +0.09 Å for Si–Te (2.51 Å long) and −0.03 Å for Sc–Te (2.96 Å long).", "With a least direct gap of only 1.19 eV in r²SCAN+rVV10, the Raman strengths are rough, and in our test a gap of 1.2 eV gave ZnO the wrong strongest line. They grow fast as a gap narrows, so any error in the gap shows in them, and a laser of 2.33 eV that is near the real gap, or above it, gives other strengths, by resonance.", "A separate calculation of its harmonic spectrum, by frozen waves, found no imaginary mode at its own wavevectors."]}, "run_times": {"this_property": ["r²SCAN+rVV10 finite-difference Γ-point phonons with their ground state (10 atoms, 81 k-points): 59 s on 16 vCPUs (AMD EPYC).", "r²SCAN DFPT permittivity and Born charges with their ground state (10 atoms, 81 k-points, further k-points of its own for the field's response): 32 s on 16 vCPUs (AMD EPYC).", "r²SCAN DFPT Raman tensors and χ⁽²⁾ with their ground state (10 atoms, 4×4×4 k-mesh, 8×8×8 k-mesh for the density and further k-points of its own for the field's response): 4.0 min on 16 vCPUs (AMD EPYC).", "Together these used 89 vCPU-minutes."]}}